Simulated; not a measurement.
{"formula": "La3Pd2Ge3", "space_group": "Cmcm", "property": "plasma frequency and Fermi velocity", "method": {"name": "r²SCAN", "program": "The DFT code and BoltzTraP2 26.3.1", "known_error": "In our tests on 28 metals, its plasma frequencies missed the measured ones by 13% in the median and were mostly too high, most of all in the magnets Fe and FeSn, at 1.7 and 2.6 times the measured."}, "notes": ["BoltzTraP2 interpolated the bands from 258 irreducible k-points. The sums over the Fermi surface are at 300 K, without spin–orbit coupling. The plasma frequency is Drude's, unscreened. All electrons are taken to have one mean free path λ, which isn't calculated. Correlations that make electrons heavier are left out."], "caution": "The crystal's structure or ground state is in some doubt; see the notes after the results.", "structure": {"cell": {"a": 4.383, "b": 11.16, "c": 15.781}, "sites": [["La", "4c", 0, 0.0895, 0.25], ["La", "8f", 0, 0.3637, 0.0942], ["Pd", "8f", 0, 0.3463, 0.6193], ["Ge", "4c", 0, 0.8014, 0.25], ["Ge", "8f", 0, 0.0861, 0.0496]], "relaxed_in": "r²SCAN", "starting_structure": "a guess, made by putting other elements into a known structure and scaling its cell"}, "values": {"plasma_frequency_eV": 2.05, "rms_fermi_velocity_1e5_m_per_s": 3.08, "resistivity_times_mean_free_path_1e-16_ohm_m2": 38.7, "lowest_plasma_frequency_eV": 1.19, "highest_plasma_frequency_eV": 2.73, "resistivity_times_mean_free_path_along_best_axis_1e-16_ohm_m2": 24.4, "resistivity_times_mean_free_path_along_worst_axis_1e-16_ohm_m2": 92.9}, "ground_state": {"method": "r²SCAN", "program": "dft", "energy_above_hull_meV_per_atom": 0, "magnetic_order": "none"}, "notes_on_the_results": {"notes": ["The plasma frequency is 2.73 eV along a, 1.95 along b and 1.19 along c, with a root mean square of 2.05. On their own k-mesh, these sums have 0.41 states per eV and atom at the Fermi level.", "The resistivity times λ is 24.4 × 10⁻¹⁶ Ω m² along a, 38.6 along b and 92.9 along c, with a harmonic mean of 38.7.", "The remaining notes are on the crystal's structure and ground state.", "The crystal's relaxation moved far from the starting structure."]}, "run_times": {"this_property": ["r²SCAN single point with band energies, 5 runs (16 atoms, 120 k-points): from 15 s (bands at 54 k-points) to 2.0 min (bands at 320 k-points) on 16 vCPUs (Intel Xeon), summing to 5.1 min.", "BoltzTraP2, band interpolation and Boltzmann transport, 3 runs (16 atoms): from 2 s (12 bands, 54 irreducible k-points) to 3 s (12 bands, 258 irreducible k-points) on 4 vCPUs (AMD EPYC), summing to 7 s.", "Together these used 82 vCPU-minutes."]}}